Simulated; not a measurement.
{"subject": "a clean grain boundary", "material": "WSi2 (C11b)", "boundary": "(211) twin boundary", "method": "Plane-wave PAW DFT in our DFT code, at 0 K, without vibrations or spin–orbit coupling. The cell is a periodic bicrystal of 54 atoms, with two equivalent boundaries about 13 Å apart. r²SCAN relaxed its atoms (to 0.01 eV/Å, from a shaken start in place of the program's test for saddles) and its third vector, with the other two held at r²SCAN's bulk lattice. The boundary's energy is the bicrystal's excess over the perfect crystal, on the same k-points in the plane. The work of separation is the energy to part one boundary into two faces in the same repeat, so it has no plastic work and no larger reconstruction. The faces are as the cut leaves them, and may keep part of the boundary. r²SCAN relaxed the faces on a coarser mesh, and their energy is on the bicrystal's. The values in PBEsol and RPBE are single points on r²SCAN's structures, scaled evenly to each method's own bulk volume. The bicrystal's mesh has 118 k-points, a Gaussian smearing of 0.15 eV is extrapolated to none, and the smooth cutoff's middle is 450 eV in r²SCAN, 450 eV in PBEsol and 450 eV in RPBE. The search for lower electronic states was on for these energies.", "search": "Potentials only proposed the structures. 1,173 trials, many with annealing, varied the grains' slide and the boundary's number of atoms, in repeats of up to 3 coincidence cells, at the crystal's own composition. Most ran on the learned potential NEP89, and the learned potential PET-MAD ranked the best. The first two searches, which were independent, ended on the same energy. r²SCAN relaxed 3 candidates, and this is the lowest that ended soundly, or the simplest within 0.003 J/m² plus 0.7% of it. The cut is the weakest that the potential found among 42 flat and wavy ones.", "lab_check": "Our energies of conducting compounds' boundaries have no lab check, as we found no usable measurement.", "our_tests": "These are of samples from all our crystals. Of 62 boundaries searched again, about three times as long and from other seeds, 4 fell by 3 to 5% in energy and no other by over 1%. In 30, grains 1.7 times as thick changed the energy by 1.3% on average (at most 6.5%), and the excess volume by 0.03 Å (10% of its mean). Relaxing 13 again, with no symmetry and the program's own tolerances and test for saddles, left 12 within 0.5%, while one grain of the other transformed. On six, VASP's r²SCAN was within 3% of our DFT code's in the work of separation, and in the energy within 4%, or 0.003 J/m² for a twin of 0.02.", "doubts": ["Its work of separation is an upper bound, as a larger repeat or a further search may find a weaker cut."], "geometry": {"relation": "The upper grain is the lower one turned by 180° about the boundary's normal.", "disorientation_deg": 42, "lower_grain's_directions": {"x": "[1-20]", "y": "[21-5]"}, "r²SCAN_lattice_constants_A": [3.212, 3.212, 7.804], "in_series": ["twins by 180° about the boundary's normal"]}, "boundary_energy_J_m2": {"r²SCAN": 1.596, "PBEsol": 1.594, "RPBE": 1.431}, "work_of_separation_J_m2": {"r²SCAN": 3.33, "PBEsol": 3.68, "RPBE": 2.84}, "agreement": "The methods agree on the sign of the boundary's energy, and span 10% of r²SCAN's value. The methods agree on the sign of the work of separation, and span 25% of r²SCAN's value.", "r²SCAN_form": {"about": "A bond joins unlike atoms within 3.27 Å, so any between like atoms go uncounted. An atom is disturbed if its nearest shells, of twelve or more atoms, lie, as a root mean square, over a tenth of the shortest bond from their places in either grain. A hole's radius is the distance from its middle to the nearest nucleus. Counts are for one boundary.", "excess_volume_A3_per_A2": 0.22, "repeat_in_coincidence_cells": 1, "repeat's_area_A2": 28.5, "the_boundary's_plane_is": "a mirror", "disturbed_atoms_per_nm2": 31.6, "net_bonds_missing_per_nm2": 7.0, "bonds_cut_in_separation_per_nm2": 21.1, "shortest_distances_A": {"bicrystal": {"Si–Si": 2.4, "Si–W": 2.47, "W–W": 3.14}, "bulk": {"Si–Si": 2.58, "Si–W": 2.61, "W–W": 3.21}}, "roomiest_hole's_radius_A": {"bicrystal": 2.23, "bulk": 1.74}}, "r²SCAN_sites": {"about": "The 9 most disturbed of the boundary's unlike sites, and then the bulk's.", "columns": ["element", "height_over_the_boundary_A", "in_each_repeat", "bonds", "shortest_bond_A", "mean_bond_A", "voronoi_volume_A3", "bader_charge_e"], "rows": [["Si", 0.0, 1, 4, 2.47, 2.48, 13.2, -0.13], ["Si", 0.0, 1, 6, 2.63, 2.86, 15.3, 0.01], ["W", 0.0, 1, 10, 2.47, 2.66, 14.5, 0.17], ["Si", 1.21, 2, 4, 2.48, 2.59, 13.9, -0.12], ["W", 1.57, 2, 9, 2.48, 2.59, 14.1, 0.14], ["Si", 1.99, 2, 5, 2.58, 2.62, 13.4, -0.07], ["Si", 2.45, 2, 5, 2.58, 2.64, 13.9, -0.07], ["W", 2.96, 2, 10, 2.48, 2.65, 13.8, 0.11], ["Si", 3.42, 2, 5, 2.58, 2.6, 13.2, -0.04], ["W", "bulk", null, 10, 2.61, 2.61, 13.4, 0.1], ["Si", "bulk", null, 5, 2.61, 2.61, 13.4, -0.05]]}, "r²SCAN_other_forms": [{"repeat_in_coincidence_cells": 1, "boundary_energy_J_m2": 1.822, "excess_volume_A3_per_A2": 0.23}], "r²SCAN_structure": {"about": "The relaxed bicrystal, in Cartesian Å. One boundary lies at z = 12.93, and the other at about 0.", "cell": [[5.027, -3.967, 0.0], [2.154, 3.967, 0.0], [0.0, 0.0, 25.862]], "atoms": ["Si 1.05 0.14 0.00", "Si 3.85 -2.56 0.00", "W 5.83 -1.08 0.00", "Si 2.86 1.69 1.21", "W 2.89 -0.89 1.57", "Si 5.04 0.48 1.99", "Si 5.06 -2.06 2.45", "W 2.14 3.31 2.96", "Si 2.13 0.74 3.42", "Si 4.31 2.17 3.86", "W 4.31 -0.40 4.34", "Si 4.30 -2.95 4.84", "Si 1.44 2.44 5.27", "W 1.44 -0.13 5.77", "Si 3.59 1.27 6.23", "Si 3.59 -1.27 6.70", "W 5.74 0.13 7.16", "Si 5.74 -2.44 7.66", "Si 2.88 2.95 8.09", "W 2.87 0.40 8.59", "Si 2.87 -2.17 9.07", "Si 5.05 -0.74 9.51", "W 5.04 -3.31 9.98", "Si 2.12 2.06 10.48", "Si 2.14 -0.48 10.94", "W 4.29 0.89 11.36", "Si 4.32 -1.69 11.72", "Si 6.13 -0.14 12.93", "Si 3.33 2.56 12.93", "W 1.35 1.08 12.93", "Si 4.32 -1.69 14.14", "W 4.29 0.89 14.50", "Si 2.14 -0.48 14.92", "Si 2.12 2.06 15.38", "W 5.04 -3.31 15.89", "Si 5.05 -0.74 16.36", "Si 2.87 -2.17 16.79", "W 2.87 0.40 17.27", "Si 2.88 2.95 17.77", "Si 5.74 -2.44 18.20", "W 5.74 0.13 18.70", "Si 3.59 -1.27 19.17", "Si 3.59 1.27 19.63", "W 1.44 -0.13 20.09", "Si 1.44 2.44 20.59", "Si 4.30 -2.95 21.02", "W 4.31 -0.40 21.52", "Si 4.31 2.17 22.00", "Si 2.13 0.74 22.44", "W 2.14 3.31 22.91", "Si 5.06 -2.06 23.41", "Si 5.04 0.48 23.87", "W 2.89 -0.89 24.29", "Si 2.86 1.69 24.65"]}, "run_times": ["search for the boundary's low forms, on the learned potential NEP89 (in LAMMPS) and the learned potential PET-MAD, 2 runs: 511 to 551 s each on 16 vCPUs (AMD EPYC, Intel Xeon).", "r²SCAN relaxation of the bulk, in our DFT code (3 atoms): 136 s on 16 vCPUs (AMD EPYC).", "r²SCAN relaxation of one form of the boundary, with single points of it and of the perfect crystal, in our DFT code, 3 runs (54 atoms): 82 to 103 s each on 16 vCPUs (AMD EPYC).", "choice of the supercell (162 atoms): 2 s on 16 vCPUs (AMD EPYC).", "r²SCAN relaxation of the boundary's supercell, in our DFT code, 2 runs (162 atoms): 34 to 84 s each on 16 vCPUs (AMD EPYC).", "search for the weakest cut, on the learned potential PET-MAD (54 atoms): 50 s on 16 vCPUs (AMD EPYC).", "r²SCAN relaxation and single point of the cleaved cell, in our DFT code (54 atoms): 230 s on 16 vCPUs (AMD EPYC).", "r²SCAN single points of the bicrystal and the perfect crystal, in our DFT code, 2 runs (54 atoms): 136 to 159 s each on 16 vCPUs (AMD EPYC).", "PBEsol relaxation of the bulk, in our DFT code (3 atoms): 106 s on 16 vCPUs (AMD EPYC).", "PBEsol single points of the bicrystal and the perfect crystal, in our DFT code (54 atoms): 75 s on 16 vCPUs (AMD EPYC).", "PBEsol single point of the cleaved cell, in our DFT code (54 atoms): 109 s on 16 vCPUs (AMD EPYC).", "RPBE relaxation of the bulk, in our DFT code (3 atoms): 105 s on 16 vCPUs (AMD EPYC).", "RPBE single points of the bicrystal and the perfect crystal, in our DFT code (54 atoms): 78 s on 16 vCPUs (AMD EPYC).", "RPBE single point of the cleaved cell, in our DFT code (54 atoms): 109 s on 16 vCPUs (AMD EPYC)."]}